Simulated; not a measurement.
{"material": "I4/mmm NbGa₃(001) on I4/mmm Ba₃In₂O₆(001)", "family": "metals on semiconductors and insulators", "design": {"substrate": "Ba3In2O6", "film": "NbGa3", "fit": 1}, "method": "One abrupt interface between two stoichiometric slabs in vacuum, at 0 K, with the film strained to the substrate. Indices are on the axes of each space group's standard setting. Each crystal was relaxed beforehand in r²SCAN+rVV10 in VASP. The learned potential PET-MAD ranked its faces and endings, and with D3 chose the arrangement, and but for magnetic metals and some other magnets set the film's thinning and inner displacements and each slab's far face, which DFT holds as they are. r²SCAN+rVV10 in our DFT code (PAW, 480 eV, dipole correction) relaxed up to 6 Å on each side of the interface, and the same atoms of each slab alone, for up to three pairs of endings. The values are those of the pair with the highest work of separation less the cost of its two cuts, which is the potential's less what the bare slabs gain in DFT. Band edges are those of the unstrained bulk crystals in HSE06, plus any spin–orbit shift from r²SCAN in VASP, lined up by the atoms' potentials in each slab's middle, and followed to the interface along any field there.", "check_against_measurements": {"summary": "The barriers were compared with published measurements on 249 pairs, whatever face was measured and with a pair's two barriers related by its measured gap, and were 0.45 eV off for electrons and 0.53 for holes (root mean square), with the largest misses on wide gaps. Their differences between two substrates under one metal beat predicting none, though for electrons only narrowly without the gaps of over 5 eV, but those between two metals on one substrate didn't: they were 0.44 eV off against 0.38, though 70% of those measured at 0.2 eV or more had the right sign. The works were compared with those of 62 pairs, mostly from liquid drops on ceramics or glass and then raised by 28% (the median by which the solid metals' calculated surface energies exceed their liquids' measured surface tensions), and were 0.76 J/m² too high on average, most of all on nitrides, SiC and diamond, and their differences were worse than predicting none (1.04 against 0.54 J/m²). The dipole is unchecked. Where two metals' barriers were calculated to differ by 0.65 eV or more, the measured difference was typically a third of that, so a ranking of metals is the calculation's, and may not hold in real contacts. The 25 electron barriers that were calculated at 0.6 eV or less, with 1.5 eV or more for holes, were 0.5 eV too low on average. About a fifth of the library was added after this comparison: most of its magnets, ordered alloys and semimetals, every crystal of over 24 atoms, and those with Pr, Nd or a noble gas. Eleven electron barriers with those metals, seven of them Cr's, were then 0.77 eV off, or 0.43 without Cr on BN, which was 2.2 eV too low. Three more were stopped unfinished.", "properties": {"electron barrier": {"bar": "missed, with an error in a change of substrate of 0.63 eV, against a bar of 0.40 and 1.31 for predicting no change", "least_change_taken_as_resolved": "0.65 eV"}, "hole barrier": {"bar": "missed, with an error in a change of substrate of 0.80 eV, against a bar of 0.40 and 1.71 for predicting no change", "least_change_taken_as_resolved": "0.8 eV"}}, "failed": {"a barrier's change between two metals on one substrate": "an error of 0.44 eV, against a bar of 0.40 and 0.38 for predicting no change", "work of separation": "an error in a change of 1.04 J/m², against a bar of 0.45 and 0.54 for predicting no change"}}, "known_limit": "Against measurements of liquid metals on crystals with a gap, this method's works of separation did worse than predicting no change. They are those of ideal, clean faces, and can be many times the measured ones, above all on diamond, SiC and nitrides. Our DFT code often warns that a k-mesh, which is shifted off Γ, lacks the crystal's symmetry. For 107 bulk crystals with that warning, the HSE06 gaps were within 0.1 eV of VASP's. Its effect on the slabs is untested.", "warnings": ["Nothing tests how far the two crystals would react in time, or whether this interface could be grown. Other faces, endings or oxygen contents can give very different values."], "caution": "Some of these results are doubtful; see the notes after them.", "substrate": {"formula": "Ba3In2O6", "space_group": "I4/mmm", "lattice_lengths_A": [4.193, 4.193, 21.545], "face": "(001)", "cells_in_the_ending": 1, "outer_planes_before_relaxing": "O, Ba at 0.3 Å, In at 2.1 Å, O₂ at 2.5 Å", "on_the_relaxed_bare_face": "each element's outermost atom lies at a depth of 0.0 Å for O, 0.3 Å for Ba and 2.0 Å for In", "hse06_gap_eV": 2.12, "r2scan_rvv10_gap_without_spin_orbit_coupling_eV": 1.33, "spin_orbit_coupling_included": true, "bare_ionisation_energy_eV": 5.0, "bare_electron_affinity_eV": 2.89}, "film": {"formula": "NbGa3", "space_group": "I4/mmm", "lattice_lengths_A": [3.779, 3.779, 8.69], "face": "(001)", "cells_in_the_ending": 1, "outer_planes_before_relaxing": "NbGa, Ga₂ at 2.2 Å", "on_the_relaxed_bare_face": "each element's outermost atom lies at a depth of 0.0 Å for Ga and 0.5 Å for Nb", "note": "The lattice lengths are the unstrained crystal's, and the bare levels the strained film's.", "bare_work_function_eV": 4.38}, "fit": "5 cells of NbGa₃(001) on 4 of Ba₃In₂O₆(001), with [2-10] along [010], in 70.3 Å² and 192 atoms; the film is strained by −0.8% and −0.8% in the plane and +0.4% along its normal", "values": {"electron_barrier_eV": -0.45, "hole_barrier_eV": 2.57, "work_of_separation_J_per_m2": 0.84, "shortest_distance_across_A": 1.84, "interface_dipole_eV": 1.94}, "standard_errors": {"electron_barrier_eV": 0.51, "hole_barrier_eV": 0.51, "interface_dipole_eV": 0.47, "shortest_distance_across_A": 0.05}, "definitions": {"electron_barrier_eV": "The substrate's conduction edge less the Fermi level.", "hole_barrier_eV": "The Fermi level less the substrate's valence edge.", "work_of_separation_J_per_m2": "The energy to part the interface into two relaxed slabs, with the film still strained.", "shortest_distance_across_A": "The shortest distance between an atom of the substrate and one of the film.", "interface_dipole_eV": "How far joining raises the film's levels against the substrate's, from where a common vacuum level puts them.", "standard_errors": "Rough allowances for tied endings, a field in a slab, charge in r²SCAN's bands or a semimetal's gap on the k-mesh. They aren't statistical, and leave out the method's own error."}, "search": ["the learned potential PET-MAD, with D3's dispersion, relaxed 32 placings of 2 pairs of endings, and has a work of separation of 1.09 J/m² for this one", "Ba₃In₂O₆ ends, before relaxing and in one cell of its face, in O, Ba at 0.3 Å, In at 2.1 Å, O₂ at 2.5 Å", "NbGa₃ ends, before relaxing and in one cell of its face, in NbGa, Ga₂ at 2.2 Å"], "other_endings": ["in the same DFT with NbGa₃ ending in Ga₂, NbGa at 2.2 Å, which ranks 0.00 J/m² behind: electron barrier 0.05 eV, hole barrier 2.07 eV, dipole +1.68 eV and work of separation 0.84 J/m², with a bare work function of 4.61 eV for NbGa₃ and Ga–O nearest across (its joined cell's furthest atom, of Ga, moved 1.17 Å; less sure, for charge in r²SCAN's own bands and the start of a reaction or of mixing)", "another pair of endings ties with the first, in this ranking or in the potential's alone, so its values could have come first"], "bonding": "shortest distance across 1.84 Å (Nb–O, the film's atom first); contacts within 1.17 times their covalent radii and 0.7 Å of both atoms' shortest: Nb–O 2.8 per nm² at 1.84–1.88 Å, Ga–O 1.4 per nm² at 2.04 Å, Ga–Ba 5.7 per nm² at 3.33–3.57 Å, Nb–Ba 4.3 per nm² at 3.54–3.73 Å", "structure": {"cell_A": [[8.385, 0.0, 0.0], [0.0, 8.385, 0.0], [0.0, 0.0, 57.6]], "symbols": "O Ba In O O Ba O O In Ba O O Ba In O O Ba O O In Ba O O Ba In O O Ba O O In Ba O O Ba In O O Ba O O In Ba O O Ba In O O Ba O O In Ba O O Ba In O O Ba O O In Ba O O Ba In O O Ba O O In Ba O O Ba In O O Ba O O In Ba O O Ba In O O Ba O O In Ba O O Ba In O O Ba O O In Ba O O Ba In O O Ba O O In Ba O O Ba In O O Ba O O In Ba O Ga Ga Nb Ga Ga Ga Nb Ga Ga Ga Nb Ga Ga Ga Nb Ga Ga Ga Nb Ga Ga Ga Nb Ga Ga Ga Nb Ga Ga Ga Nb Ga Ga Ga Nb Ga Ga Ga Nb Ga Ga Ga Nb Ga Ga Ga Nb Ga Ga Ga Nb Ga Ga Ga Nb Ga Ga Ga Nb Ga", "substrate_atoms": 132, "positions_from_the_learned_potential_A": [[2.09, 2.1, 6.79], [0.0, 8.38, 7.11], [2.1, 2.1, 8.85], [2.1, 0.0, 9.25], [8.38, 2.1, 9.25], [8.38, 8.38, 11.06], [2.1, 0.0, 12.87], [0.0, 2.1, 12.87], [2.1, 2.1, 13.26], [0.0, 0.0, 15.01], [2.1, 2.1, 15.35], [0.0, 0.0, 17.55], [2.1, 2.1, 17.89], [4.19, 4.19, 19.64], [0.0, 2.1, 20.03], [2.1, 0.0, 20.03], [2.1, 2.1, 21.84], [0.0, 2.1, 23.64], [2.1, 0.0, 23.64], [0.0, 0.0, 24.04], [2.1, 2.1, 25.78], [4.19, 4.19, 26.12], [2.1, 2.1, 28.33], [0.0, 0.0, 28.66], [2.1, 2.1, 30.41], [2.1, 0.0, 30.8], [0.0, 2.1, 30.8], [8.38, 0.01, 32.52], [2.09, 0.07, 34.39], [8.37, 2.07, 35.17], [2.1, 2.08, 34.96], [4.08, 4.42, 36.47], [2.4, 1.82, 37.32], [2.09, 6.29, 6.79], [0.0, 4.19, 7.11], [2.1, 6.29, 8.85], [2.1, 4.19, 9.25], [8.38, 6.29, 9.25], [8.38, 4.19, 11.06], [2.1, 4.19, 12.87], [0.0, 6.29, 12.87], [2.1, 6.29, 13.26], [0.0, 4.19, 15.01], [2.1, 6.29, 15.35], [0.0, 4.19, 17.55], [2.1, 6.29, 17.89], [4.19, 8.39, 19.64], [0.0, 6.29, 20.03], [2.1, 4.19, 20.03], [2.1, 6.29, 21.84], [0.0, 6.29, 23.64], [2.1, 4.19, 23.64], [0.0, 4.19, 24.04], [2.1, 6.29, 25.78], [4.19, 8.39, 26.12], [2.1, 6.29, 28.33], [0.0, 4.19, 28.66], [2.1, 6.29, 30.41], [2.1, 4.19, 30.8], [0.0, 6.29, 30.8], [8.39, 4.19, 32.51], [2.07, 4.1, 34.4], [8.37, 6.29, 34.26], [2.08, 6.28, 34.53], [4.13, 8.16, 36.49], [2.06, 6.33, 36.58], [6.28, 2.1, 6.79], [4.19, 8.38, 7.11], [6.29, 2.1, 8.85], [6.29, 0.0, 9.25], [4.19, 2.1, 9.25], [4.19, 8.38, 11.06], [6.29, 0.0, 12.87], [4.19, 2.1, 12.87], [6.29, 2.1, 13.26], [4.19, 0.0, 15.01], [6.29, 2.1, 15.35], [4.19, 0.0, 17.55], [6.29, 2.1, 17.89], [8.39, 4.19, 19.64], [4.19, 2.1, 20.03], [6.29, 0.0, 20.03], [6.29, 2.1, 21.84], [4.19, 2.1, 23.64], [6.29, 0.0, 23.64], [4.19, 0.0, 24.04], [6.29, 2.1, 25.78], [8.39, 4.19, 26.12], [6.29, 2.1, 28.33], [4.19, 0.0, 28.66], [6.29, 2.1, 30.41], [6.29, 0.0, 30.8], [4.19, 2.1, 30.8], [4.19, 0.02, 32.53], [6.29, 0.06, 34.49], [4.21, 2.09, 34.89], [6.29, 2.12, 34.9], [8.35, 4.36, 36.53], [6.05, 3.21, 37.58], [6.28, 6.29, 6.79], [4.19, 4.19, 7.11], [6.29, 6.29, 8.85], [6.29, 4.19, 9.25], [4.19, 6.29, 9.25], [4.19, 4.19, 11.06], [6.29, 4.19, 12.87], [4.19, 6.29, 12.87], [6.29, 6.29, 13.26], [4.19, 4.19, 15.01], [6.29, 6.29, 15.35], [4.19, 4.19, 17.55], [6.29, 6.29, 17.89], [8.39, 8.39, 19.64], [4.19, 6.29, 20.03], [6.29, 4.19, 20.03], [6.29, 6.29, 21.84], [4.19, 6.29, 23.64], [6.29, 4.19, 23.64], [4.19, 4.19, 24.04], [6.29, 6.29, 25.78], [8.39, 8.39, 26.12], [6.29, 6.29, 28.33], [4.19, 4.19, 28.66], [6.29, 6.29, 30.41], [6.29, 4.19, 30.8], [4.19, 6.29, 30.8], [4.2, 4.17, 32.53], [6.32, 4.14, 34.4], [4.2, 6.29, 34.31], [6.3, 6.29, 34.63], [0.12, 8.14, 36.57], [6.35, 6.28, 36.73], [4.11, 2.61, 50.81], [1.6, 3.45, 50.8], [2.44, 1.77, 48.45], [3.28, 4.28, 48.63], [1.6, 3.44, 46.34], [4.11, 2.6, 46.34], [3.29, 4.27, 44.15], [2.43, 1.77, 44.1], [4.11, 2.61, 41.89], [1.6, 3.46, 41.93], [4.15, 6.77, 39.94], [3.26, 4.32, 39.65], [5.79, 7.64, 50.81], [3.27, 0.1, 50.8], [4.12, 6.8, 48.45], [4.95, 0.93, 48.63], [3.28, 0.09, 46.34], [5.79, 7.64, 46.34], [4.94, 0.94, 44.15], [4.12, 6.8, 44.14], [5.81, 7.62, 41.96], [3.29, 0.1, 41.94], [5.88, 3.41, 39.43], [5.02, 0.86, 39.63], [0.76, 0.93, 50.81], [6.63, 1.77, 50.8], [7.47, 0.09, 48.45], [8.31, 2.61, 48.63], [6.63, 1.77, 46.34], [0.76, 0.93, 46.34], [8.31, 2.61, 44.15], [7.46, 0.09, 44.15], [0.77, 0.93, 41.95], [6.64, 1.78, 41.96], [0.72, 5.19, 39.91], [8.38, 2.59, 39.64], [2.44, 5.96, 50.81], [8.3, 6.8, 50.8], [0.76, 5.12, 48.45], [1.6, 7.64, 48.63], [8.31, 6.8, 46.34], [2.44, 5.96, 46.34], [1.61, 7.66, 44.16], [0.77, 5.13, 44.14], [2.44, 5.97, 41.98], [8.29, 6.79, 41.98], [2.46, 1.79, 39.23], [1.67, 7.64, 39.63], [7.47, 4.28, 50.81], [4.95, 5.13, 50.8], [5.79, 3.44, 48.45], [6.63, 5.96, 48.63], [4.95, 5.12, 46.34], [7.47, 4.28, 46.34], [6.63, 5.95, 44.17], [5.8, 3.44, 44.09], [7.46, 4.31, 41.92], [4.97, 5.12, 41.93], [7.52, 0.07, 39.96], [6.56, 6.15, 38.8]], "relaxed_positions_A": [[2.09, 2.1, 6.79], [0.0, 8.38, 7.11], [2.1, 2.1, 8.85], [2.1, 0.0, 9.25], [8.38, 2.1, 9.25], [8.38, 8.38, 11.06], [2.1, 0.0, 12.87], [0.0, 2.1, 12.87], [2.1, 2.1, 13.26], [0.0, 0.0, 15.01], [2.1, 2.1, 15.35], [0.0, 0.0, 17.55], [2.1, 2.1, 17.89], [4.19, 4.19, 19.64], [0.0, 2.1, 20.03], [2.1, 0.0, 20.03], [2.1, 2.1, 21.84], [0.0, 2.1, 23.64], [2.1, 0.0, 23.64], [0.0, 0.0, 24.04], [2.1, 2.1, 25.78], [4.19, 4.19, 26.12], [2.1, 2.1, 28.33], [0.0, 0.0, 28.66], [2.1, 2.1, 30.41], [2.1, 0.0, 30.8], [0.0, 2.1, 30.8], [8.38, -0.01, 32.53], [2.07, 0.1, 34.36], [8.37, 2.1, 35.24], [2.09, 2.08, 34.94], [4.07, 4.41, 36.41], [2.4, 1.77, 37.38], [2.09, 6.29, 6.79], [0.0, 4.19, 7.11], [2.1, 6.29, 8.85], [2.1, 4.19, 9.25], [8.38, 6.29, 9.25], [8.38, 4.19, 11.06], [2.1, 4.19, 12.87], [0.0, 6.29, 12.87], [2.1, 6.29, 13.26], [0.0, 4.19, 15.01], [2.1, 6.29, 15.35], [0.0, 4.19, 17.55], [2.1, 6.29, 17.89], [4.19, 8.39, 19.64], [0.0, 6.29, 20.03], [2.1, 4.19, 20.03], [2.1, 6.29, 21.84], [0.0, 6.29, 23.64], [2.1, 4.19, 23.64], [0.0, 4.19, 24.04], [2.1, 6.29, 25.78], [4.19, 8.39, 26.12], [2.1, 6.29, 28.33], [0.0, 4.19, 28.66], [2.1, 6.29, 30.41], [2.1, 4.19, 30.8], [0.0, 6.29, 30.8], [8.39, 4.21, 32.53], [2.07, 4.09, 34.4], [8.35, 6.3, 34.29], [2.08, 6.29, 34.46], [4.14, 8.18, 36.45], [2.08, 6.35, 36.55], [6.28, 2.1, 6.79], [4.19, 8.38, 7.11], [6.29, 2.1, 8.85], [6.29, 0.0, 9.25], [4.19, 2.1, 9.25], [4.19, 8.38, 11.06], [6.29, 0.0, 12.87], [4.19, 2.1, 12.87], [6.29, 2.1, 13.26], [4.19, 0.0, 15.01], [6.29, 2.1, 15.35], [4.19, 0.0, 17.55], [6.29, 2.1, 17.89], [8.39, 4.19, 19.64], [4.19, 2.1, 20.03], [6.29, 0.0, 20.03], [6.29, 2.1, 21.84], [4.19, 2.1, 23.64], [6.29, 0.0, 23.64], [4.19, 0.0, 24.04], [6.29, 2.1, 25.78], [8.39, 4.19, 26.12], [6.29, 2.1, 28.33], [4.19, 0.0, 28.66], [6.29, 2.1, 30.41], [6.29, 0.0, 30.8], [4.19, 2.1, 30.8], [4.19, 0.01, 32.55], [6.31, 0.06, 34.52], [4.21, 2.08, 34.94], [6.3, 2.13, 34.86], [8.39, 4.39, 36.5], [6.04, 3.22, 37.58], [6.28, 6.29, 6.79], [4.19, 4.19, 7.11], [6.29, 6.29, 8.85], [6.29, 4.19, 9.25], [4.19, 6.29, 9.25], [4.19, 4.19, 11.06], [6.29, 4.19, 12.87], [4.19, 6.29, 12.87], [6.29, 6.29, 13.26], [4.19, 4.19, 15.01], [6.29, 6.29, 15.35], [4.19, 4.19, 17.55], [6.29, 6.29, 17.89], [8.39, 8.39, 19.64], [4.19, 6.29, 20.03], [6.29, 4.19, 20.03], [6.29, 6.29, 21.84], [4.19, 6.29, 23.64], [6.29, 4.19, 23.64], [4.19, 4.19, 24.04], [6.29, 6.29, 25.78], [8.39, 8.39, 26.12], [6.29, 6.29, 28.33], [4.19, 4.19, 28.66], [6.29, 6.29, 30.41], [6.29, 4.19, 30.8], [4.19, 6.29, 30.8], [4.19, 4.19, 32.54], [6.31, 4.16, 34.38], [4.23, 6.3, 34.34], [6.3, 6.3, 34.63], [0.1, 8.16, 36.48], [6.38, 6.29, 36.78], [4.12, 2.59, 50.81], [1.6, 3.44, 50.8], [2.45, 1.75, 48.45], [3.29, 4.27, 48.64], [1.61, 3.43, 46.34], [4.12, 2.59, 46.34], [3.29, 4.26, 44.13], [2.44, 1.75, 44.13], [4.11, 2.6, 41.94], [1.59, 3.43, 41.91], [4.14, 6.77, 39.91], [3.3, 4.28, 39.65], [5.8, 7.62, 50.81], [3.28, 0.08, 50.8], [4.12, 6.78, 48.45], [4.96, 0.92, 48.64], [3.28, 0.07, 46.34], [5.8, 7.62, 46.34], [4.95, 0.92, 44.13], [4.13, 6.78, 44.14], [5.83, 7.6, 41.92], [3.31, 0.07, 41.93], [5.89, 3.43, 39.41], [4.97, 0.89, 39.65], [0.77, 0.92, 50.81], [6.64, 1.76, 50.8], [7.48, 0.08, 48.45], [8.32, 2.59, 48.64], [6.64, 1.75, 46.34], [0.77, 0.91, 46.34], [8.32, 2.59, 44.12], [7.47, 0.07, 44.13], [0.79, 0.89, 41.93], [6.65, 1.75, 41.93], [0.77, 5.13, 39.88], [8.36, 2.57, 39.58], [2.44, 5.95, 50.81], [8.31, 6.79, 50.8], [0.77, 5.11, 48.45], [1.61, 7.62, 48.64], [8.32, 6.78, 46.34], [2.45, 5.94, 46.34], [1.61, 7.63, 44.14], [0.78, 5.11, 44.13], [2.43, 5.95, 41.95], [8.31, 6.77, 41.9], [2.43, 1.74, 39.27], [1.62, 7.58, 39.49], [7.47, 4.27, 50.81], [4.96, 5.11, 50.8], [5.8, 3.43, 48.45], [6.64, 5.95, 48.64], [4.96, 5.11, 46.34], [7.48, 4.27, 46.34], [6.64, 5.93, 44.15], [5.81, 3.43, 44.12], [7.46, 4.28, 41.89], [4.96, 5.12, 41.91], [7.49, 0.06, 39.92], [6.58, 6.1, 38.8]], "largest_force_eV_per_A": 0.035}, "notes_on_the_results": {"warnings": ["The Fermi level has reached r²SCAN's own conduction band, whose carriers hold it back, so the barriers are less sure. The edges are read just behind the relaxed atoms.", "A negative barrier's size isn't reliable, since the edges were corrected after the charge had settled, and the k-mesh misses the band's extremum. It means that there is little or no barrier, and that the other is about the gap.", "The joined cell has rearranged, moving an atom of O in Ba₃In₂O₆ by 1.3 Å, and another search could end elsewhere.", "The crystals have begun to react or mix, and the values include that. These atoms have lost at least half of their shortest bonds to their own crystal, and are bonded to the other: 1 O of Ba₃In₂O₆ (from In to Nb) and 1 Ga of NbGa₃ (from Ga to O)."]}, "run_times": ["structure search with the learned potential PET-MAD and D3 (192 atoms): 461 s on 16 vCPUs (AMD EPYC).", "r²SCAN+rVV10 potentials and edges of a bulk crystal in our DFT code (11 atoms): 12 s on 16 vCPUs (AMD EPYC).", "HSE06 band edges of a bulk crystal in our DFT code (11 atoms): 8 s on 16 vCPUs (AMD EPYC).", "r²SCAN+rVV10 relaxation of a slab in our DFT code, 5 runs (60 to 192 atoms): 53 to 871 s each on 16 vCPUs (AMD EPYC, Intel Xeon).", "r²SCAN+rVV10 single point of a slab in our DFT code, 2 runs (192 atoms): 239 to 255 s each on 60 vCPUs (AMD EPYC).", "r²SCAN+rVV10 single point of a slab in our DFT code, 3 runs (60 to 132 atoms): 56 to 215 s each on 16 vCPUs (AMD EPYC)."]}